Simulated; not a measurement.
{"reaction": "ZrF4 + Al(CH3)2Cl → ZrClF3 + Al(CH3)2F", "what": "Exchange of ligands in the gas: F on Zr changes places with Cl on the Al of Al(CH3)2Cl.", "about": "One reaction of two uncharged molecules in the gas. The first is a precursor for atomic layer or chemical vapour deposition, a fragment of one or the product of its earlier exchanges, and the other a co-reactant, etchant, by-product or radical that it may meet. Such reactions run where doses overlap, and are only analogues of those on a surface. The reaction was listed by rule, so the same pair may react faster in another way, and its molecules may never have been made. Each is taken as a monomer, though some, such as BH3 and many of Al's, dimerise. Formulas show which atoms are joined, and no multiple bonds.", "method": {"program": "PySCF 2.15.1, in Gaussian basis sets with density fitting. Elements beyond Kr have scalar-relativistic core potentials, and lighter ones no relativity.", "search": "The learned potential OrbMol-v2 searched each molecule's shapes, conformers and spins. It sought the path from random guesses with the bonds half made, and by drawing the free molecules together, and followed each saddle down on both sides. Isomers of one complex are taken to interconvert freely.", "structures": "The lowest few forms of each molecule and the lowest path's saddles were relaxed in ωB97X-D3(BJ), in def2-TZVP with def2-SVP on C and H. So were that path's intermediates, and the reactants' complex and the deepest one where the potential binds them by over 34 kJ/mol, in one whole spin. That functional also gave the harmonic vibrations (by finite differences), the dipoles, the Mayer bond orders and the Hirshfeld charges, whose free atoms are spherical, spin-restricted Hartree–Fock ones.", "energies": "Single points on those structures in def2-TZVPD, with no counterpoise correction. ωB97M-V is the main method, and each molecule has the spin that is lowest in it. Open shells are unrestricted, and so is a singlet saddle, pair's complex or molecule with a partly filled d shell, where ωB97X-D3(BJ) finds that lower. Those states were tested for stability only in that functional, from which the others start. The d⁰ molecules of Cr, Ru and Os were tested too, unless a doubt says otherwise, but are taken as open shells only where all four functionals prefer that by 8 kJ/mol or more, since exact exchange favours it. Other singlet molecules are restricted and untested. r²SCAN has no exact exchange, and usually puts barriers too low. Spin–orbit coupling is left out, but for the levels of free O, OH and halogen atoms, which are from separate first-order PBE0 runs in our DFT code.", "CCSD(T)": "On restricted Hartree–Fock orbitals with a frozen core, in def2-TZVPP, plus MP2's change on going to def2-QZVPP. It isn't extrapolated to a complete basis. Transition metals' outer s and p shells, and the d shells of Ga to Br and In to I, are correlated in these valence bases with no counterpoise correction, which overbinds their saddles and complexes (by up to 26 kJ/mol, or 39%, in a few tests in MP2).", "thermal_terms": "Ideal gases at 1 bar, of rigid rotors with unscaled harmonic vibrations, each in one conformer. The entropy of modes under about 100 cm⁻¹ is damped by Grimme's formula. All the methods share these terms.", "rates": "Transition-state theory from the free reactants over each saddle, with Eckart's tunnelling. That is in series with their meeting, as hard spheres 5 Å across, and with the products' parting, by detailed balance with such a meeting (or for a single product, with its falling apart at kT/h). They're forward rates, in the limit of high pressure, with any complex in a steady state. An error of 10 kJ/mol changes one eightfold at 300 °C. The shared entropies' error can be tenfold too, and isn't in the spread."}, "known_errors": ["Against measurements on small molecules, ωB97M-V missed three of our five marks. Its reaction enthalpies are off by 7 kJ/mol on average (8%) in 27 cases with no transition metal, which passed, and by 20 (24%) in 14 with one, which missed. Its 16 rates of abstraction are off threefold on average, which passed. Its 12 other rates are off twentyfold, and their changes between like cases by 106%, which missed. The worst are its only two of transition metals: Ti(NMe2)4 with NH3 is ten million times too slow, for no known reason, and Fe(CO)4 with H2, which changes spin, 20,000 times too fast. Its 20 activation energies are off by 7 kJ/mol (42%), which missed. In that order CCSD(T), which lacks that Ti case, is off by 6%, 16%, elevenfold, eightfold and 21%. Four more cases have no calculated rate. Nearly all the rates are of silanes and germanes, and none is of Mo, W, Ru, Rh or Ir, nor of an exchange between centres, a silylation, an addition to an oxo or a transfer of O.", "In 47 random cases with a rate, most of them small, a separate search from other random starts gave one over ten times higher in 1 (2%), by 300,000 times, and over ten times lower in 2.", "DFT refines only the potential's lowest saddle for a stage, unless that fails. "], "molecules": {"ZrF4": {"spin": "singlet", "reacting_bonds": ["Zr–F 1.90 Å, order 0.92"], "charges_e": ["Zr +1.06"], "dipole_D": 0.01, "symmetry_number": 12}, "Al(CH3)2Cl": {"spin": "singlet", "reacting_bonds": ["Al–Cl 2.11 Å, order 1.14"], "charges_e": ["Al +0.58"], "dipole_D": 2.18, "symmetry_number": 2}, "ZrClF3": {"spin": "singlet", "reacting_bonds": ["Zr–Cl 2.34 Å, order 1.04"], "charges_e": ["Zr +0.96"], "dipole_D": 0.17, "symmetry_number": 3}, "Al(CH3)2F": {"spin": "singlet", "reacting_bonds": ["Al–F 1.67 Å, order 1.06"], "charges_e": ["Al +0.65"], "dipole_D": 1.97, "symmetry_number": 2}}, "reaction_enthalpy_at_298_K_kJ_mol": {"ωB97M-V": 0.8, "PW6B95-D3(BJ)": -1.9, "PBE0-D3(BJ)": 1.1, "r²SCAN-D4": -0.3, "CCSD(T)": -3.6, "range": "4.7 kJ/mol, of values near zero", "signs": "too near zero to tell"}, "of_which_zero_point_kJ_mol": 0.1, "reaction_entropy_at_298_K_J_mol_K": 14.1, "ωB97M-V_reaction_free_energy_at_1_bar_kJ_mol": {"100 °C": -4.4, "200 °C": -5.7, "300 °C": -6.9, "400 °C": -8.2}, "paths": [{"whole_spin": "singlet", "tries": 64, "path": "The lowest found. A lower one may exist.", "stages": [{"no_barrier": "On the potential the free reactants can fall together into an intermediate with both the old and the new bonds with no barrier. ωB97X-D3(BJ) single points at 24 places on that approach, from +1 to -153 kJ/mol over those molecules in their lowest spins, show none over 4 kJ/mol, though one between two of them wouldn't show, and that functional and basis tend to bind more than ωB97M-V does."}, {"no_barrier": "On the potential the free products can fall together into an intermediate with both the old and the new bonds with no barrier. ωB97X-D3(BJ) single points at 26 places on that approach, from +1 to -147 kJ/mol over those molecules in their lowest spins, show none over 4 kJ/mol, though one between two of them wouldn't show, and that functional and basis tend to bind more than ωB97M-V does."}], "lowest_complexes_found": [{"what": "the products' complex", "enthalpy_over_the_free_reactants_at_298_K_kJ_mol": {"ωB97M-V": -140.4, "PW6B95-D3(BJ)": -141.4, "PBE0-D3(BJ)": -132.5, "r²SCAN-D4": -143.9, "range": "11.4 kJ/mol, 8% of their mean size", "signs": "agree"}, "entropy_at_298_K_J_mol_K": -166.9, "parting": ["Zr–F 2.13 Å, order 0.41", "Al–Cl 4.39 Å, order 0.00"], "forming": ["Zr–Cl 2.33 Å, order 1.10", "Al–F 1.83 Å, order 0.56"], "other_bonds_between_the_two": ["F–Al 1.84 Å, order 0.54"], "charge_on_the_first_reactants_atoms_e": -0.03}, {"what": "an intermediate with both the old and the new bonds", "enthalpy_over_the_free_reactants_at_298_K_kJ_mol": {"ωB97M-V": -123.9, "PW6B95-D3(BJ)": -123.2, "PBE0-D3(BJ)": -118.4, "r²SCAN-D4": -125.2, "range": "6.8 kJ/mol, 6% of their mean size", "signs": "agree"}, "entropy_at_298_K_J_mol_K": -163.3, "parting": ["Zr–F 2.15 Å, order 0.37", "Al–Cl 2.34 Å, order 0.52"], "forming": ["Zr–Cl 2.53 Å, order 0.61", "Al–F 1.80 Å, order 0.59"], "charge_on_the_first_reactants_atoms_e": -0.07}]}], "rates": {"no_saddle": "The methods enter only by the reaction's free energy, so their agreement says nothing of the rate's error.", "°C": [100, 200, 300, 400], "log10_rate_constant_cm3_per_molecule_and_s": {"ωB97M-V": [-9.6, -9.6, -9.5, -9.5], "PW6B95-D3(BJ)": [-9.6, -9.5, -9.5, -9.5], "PBE0-D3(BJ)": [-9.6, -9.6, -9.5, -9.5], "r²SCAN-D4": [-9.6, -9.6, -9.5, -9.5], "CCSD(T)": [-9.6, -9.5, -9.5, -9.5], "range": [0.0, 0.1, 0.0, 0.0]}, "ωB97M-V_log10_chance_per_collision": [-0.1, -0.1, -0.1, -0.1], "ωB97M-V_limited_at_300_°C_by": "the reactants' meeting, so this is only a ceiling, and the need to line up can make the real rate far lower"}, "doubts": ["Some of these results are doubtful; see the notes after them."], "notes_on_the_results": {"doubts": ["At 100 °C and 1 bar a complex's free energy in ωB97M-V is 73 kJ/mol under both the free reactants' and the products'. So once collisions have cooled it the pair can be held there, and the products may come far more slowly than this rate, which counts only free reactants."]}, "run_times": ["search over shapes, conformers and spins, with the learned potential OrbMol-v2, 4 runs (5 to 10 atoms): 18 to 28 s each on 4 vCPUs (AMD EPYC).", "ωB97X-D3(BJ) relaxations and vibrations, and single points in four functionals, in PySCF, 2 runs (5 atoms): 78 to 95 s each on 8 vCPUs (AMD EPYC).", "ωB97X-D3(BJ) relaxations and vibrations, and single points in four functionals, in PySCF, 2 runs (10 atoms): 127 to 141 s each on 4 vCPUs (AMD EPYC).", "search for a reaction's path, with the learned potential OrbMol-v2 (15 atoms): 351 s on 16 vCPUs (AMD EPYC).", "ωB97X-D3(BJ) single points along a path, in PySCF, 2 runs (15 atoms): 236 to 455 s each on 16 vCPUs (Intel Xeon).", "ωB97X-D3(BJ) relaxation of a complex, its vibrations, and single points in four functionals, in PySCF, 2 runs (15 atoms): 689 to 1,006 s each on 16 vCPUs (AMD EPYC).", "CCSD(T) in a triple-zeta basis, and MP2 in that and a quadruple-zeta one, in PySCF, 4 runs (5 to 10 atoms): 151 to 240 s each on 8 vCPUs (AMD EPYC, Intel Xeon)."]}